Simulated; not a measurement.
{"material": "amorphous Si₈₂Sc₁₈ oxide", "family": "silicate, aluminate and oxynitride glasses", "design": {"Al": 0, "Mg": 0, "Sr": 0, "La": 0, "Y": 0, "Sc": 18, "Ta": 0, "Ti": 0, "nitrogen": 0}, "nominal_atomic_percent": {"Si": 28.18, "Sc": 6.19, "O": 65.64}, "method": "One small cell of this glass, which a learned potential quenched from the melt. r²SCAN in the DFT code relaxed the atoms without spin, in a cell whose volume the potential had set, and HSE06 was run on the result. A gap lies between a cell's highest filled and lowest empty levels at Γ, so tail and defect states count. The formation energy is from the elements' crystals and O₂ and N₂ molecules, with no correction. The quench is many orders of magnitude faster than any real melt's, and the glass has no hydrogen or pores, so a deposited film may be denser or lighter. This composition may crystallise or unmix when it is really melted.", "check_against_measurements": "None of these values has been checked against measurements.", "atoms_in_the_cell": {"O": 52, "Sc": 4, "Si": 23}, "shows_crystalline_order": false, "formation_energy_ev_per_atom": -2.998, "r2scan_gap_ev": 3.856, "hse06_gap_ev": 5.197, "relaxation": {"converged": true, "steps": 6, "energy_change_ev": -0.082, "largest_force_left_ev_per_angstrom": 0.052}, "structure_from_the_learned_potential": {"cubic_cell_side_angstrom": 10.559, "positions_angstrom": {"O": [[1.394, 6.296, 3.07], [0.493, 8.727, 2.526], [2.599, 8.421, 10.486], [9.088, 8.661, 0.828], [2.932, 7.234, 8.148], [2.771, 4.557, 4.679], [7.664, 0.154, 5.505], [7.214, 6.684, 6.018], [7.162, 0.87, 9.473], [1.847, 8.301, 4.749], [6.385, 3.314, 9.439], [7.108, 7.837, 9.926], [3.416, 4.595, 2.287], [8.554, 2.602, 0.368], [9.707, 1.517, 7.038], [1.019, 0.034, 5.821], [5.043, 9.005, 0.642], [9.6, 7.171, 9.248], [8.601, 9.551, 3.271], [5.514, 6.021, 4.118], [4.341, 2.643, 7.924], [6.025, 4.535, 7.044], [0.805, 3.872, 3.226], [8.157, 4.337, 5.37], [9.145, 7.021, 3.085], [3.205, 9.459, 6.732], [6.14, 2.008, 1.183], [2.066, 5.841, 10.348], [5.082, 8.764, 8.479], [8.848, 4.268, 2.433], [2.344, 4.159, 7.193], [3.199, 10.509, 4.314], [0.194, 4.81, 8.843], [9.541, 2.034, 4.049], [0.318, 5.176, 5.536], [2.344, 3.349, 9.65], [4.604, 6.746, 10.067], [1.103, 2.616, 5.45], [3.136, 8.134, 2.449], [6.368, 8.574, 4.435], [8.671, 5.137, 10.476], [3.092, 10.551, 1.572], [8.419, 5.247, 7.842], [1.84, 1.654, 7.733], [6.342, 2.849, 3.775], [0.311, 3.946, 0.704], [8.834, 9.531, 8.749], [4.709, 7.432, 6.174], [1.495, 1.419, 3.046], [6.874, 2.145, 7.019], [4.183, 1.914, 2.947], [6.343, 0.286, 3.227]], "Sc": [[7.871, 2.277, 5.14], [9.494, 5.305, 3.958], [4.783, 4.309, 3.705], [8.053, 0.453, 7.738]], "Si": [[0.681, 1.378, 6.643], [2.321, 9.7, 5.419], [8.667, 8.377, 9.836], [5.819, 1.703, 2.717], [9.346, 5.605, 9.086], [1.241, 4.475, 10.049], [9.425, 8.442, 2.406], [0.493, 2.382, 3.823], [5.536, 8.103, 9.917], [5.907, 3.121, 7.895], [4.0, 8.21, 7.378], [7.289, 9.875, 4.161], [2.779, 2.919, 8.16], [3.489, 9.044, 1.143], [1.575, 4.291, 5.816], [2.114, 4.868, 3.137], [3.001, 7.0, 9.762], [7.071, 2.159, 10.398], [2.985, 0.801, 2.958], [7.461, 5.188, 6.573], [9.222, 3.98, 0.918], [1.704, 7.893, 3.184], [5.932, 7.19, 5.134]]}}, "structure_relaxed_by_dft": {"cubic_cell_side_angstrom": 10.559, "positions_angstrom": {"O": [[1.376, 6.289, 3.093], [0.486, 8.708, 2.53], [2.595, 8.395, 10.491], [9.08, 8.627, 0.826], [2.923, 7.222, 8.145], [2.779, 4.576, 4.703], [7.662, 0.19, 5.467], [7.216, 6.707, 6.038], [7.152, 0.872, 9.471], [1.834, 8.291, 4.763], [6.406, 3.331, 9.427], [7.094, 7.843, 9.923], [3.427, 4.62, 2.317], [8.541, 2.597, 0.374], [9.728, 1.525, 7.055], [1.012, 0.036, 5.808], [5.029, 9.002, 0.657], [9.588, 7.173, 9.227], [8.606, 9.553, 3.258], [5.512, 6.037, 4.146], [4.365, 2.632, 7.92], [6.015, 4.547, 7.041], [0.819, 3.879, 3.242], [8.125, 4.35, 5.353], [9.131, 7.017, 3.108], [3.179, 9.466, 6.748], [6.121, 2.017, 1.163], [2.068, 5.818, 10.337], [5.056, 8.757, 8.498], [8.876, 4.279, 2.418], [2.366, 4.157, 7.199], [3.186, 10.479, 4.301], [0.198, 4.811, 8.826], [9.556, 2.049, 4.053], [0.319, 5.193, 5.557], [2.348, 3.333, 9.633], [4.595, 6.742, 10.074], [1.108, 2.628, 5.463], [3.123, 8.122, 2.465], [6.389, 8.589, 4.443], [8.69, 5.125, 10.459], [3.082, 10.527, 1.568], [8.416, 5.228, 7.831], [1.867, 1.641, 7.714], [6.319, 2.859, 3.754], [0.319, 3.926, 0.68], [8.821, 9.525, 8.749], [4.71, 7.464, 6.174], [1.505, 1.43, 3.054], [6.897, 2.161, 7.018], [4.178, 1.89, 2.942], [6.345, 0.284, 3.19]], "Sc": [[7.879, 2.286, 5.151], [9.495, 5.312, 3.943], [4.809, 4.342, 3.719], [8.08, 0.453, 7.766]], "Si": [[0.688, 1.377, 6.642], [2.306, 9.691, 5.42], [8.657, 8.366, 9.834], [5.812, 1.704, 2.699], [9.349, 5.601, 9.066], [1.24, 4.457, 10.021], [9.416, 8.431, 2.403], [0.504, 2.394, 3.838], [5.525, 8.095, 9.936], [5.93, 3.135, 7.889], [3.983, 8.216, 7.393], [7.297, 9.894, 4.138], [2.799, 2.902, 8.149], [3.477, 9.015, 1.148], [1.574, 4.309, 5.832], [2.124, 4.869, 3.173], [3.0, 6.985, 9.756], [7.068, 2.163, 10.386], [2.981, 0.784, 2.95], [7.45, 5.199, 6.57], [9.227, 3.972, 0.904], [1.692, 7.883, 3.196], [5.946, 7.22, 5.156]]}}, "run_times": ["a learned potential's quench at 7 K/ps in LAMMPS, 4 melts to a run, 4 runs (399 to 401 atoms): 3,540 to 5,310 s each on 4 vCPUs (AMD EPYC).", "a learned potential's quench of 6 small cells in LAMMPS (79 atoms): 218 s on 4 vCPUs (AMD EPYC).", "r²SCAN relaxation, 6 runs (79 to 81 atoms): 28 to 100 s each on 16 vCPUs (AMD EPYC, Intel Xeon).", "r²SCAN single point, 6 runs (79 to 81 atoms): 6 to 14 s each on 16 vCPUs (AMD EPYC, Intel Xeon).", "HSE06 single point, 6 runs (79 to 81 atoms): 18 to 25 s each on 16 vCPUs (AMD EPYC)."]}